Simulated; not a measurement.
{"property": "how strain changes a point defect's energies", "host": "zinc-blende BN", "formula": "BN", "defect": "O on a site of N paired with an interstitial H", "symbol": "O_N–H_i", "method": "Plane-wave PAW DFT, in a supercell of 256 sites with one k-point away from Γ, Gaussian smearing of 0.01 eV and no symmetry, at 0 K and without vibrations, dispersion or spin–orbit coupling. Each charge starts from its own lowest site, structure and spin, which a search of many sites, rebonded shapes and random moves had found in r²SCAN and HSE06, without strain and with an older build. HSE06 relaxed the atoms to 0.005 eV/Å without strain, and to 0.01 at each strain of the series. DD-r²SCAN and r²SCAN each moved the atoms again, without strain. Each method has its own lattice and elastic constants, and its cutoff's middle is 510 eV in HSE06, 570 eV in DD-r²SCAN and 570 eV in r²SCAN. DD-r²SCAN is a dielectric-dependent global hybrid on r²SCAN, whose 22.4% of exact exchange is the inverse of r²SCAN's optical permittivity. G₀W₀ gives only the slope of the host's gap, on r²SCAN's orbitals and lattice and among 6×6×6 k-points. Each relaxed cell was searched for lower electronic states. A strained one starts from the unstrained structure and magnetic order, so another form may come lower under strain. Dipoles come from the stress less the perfect supercell's, averaged over the defect's own symmetry. Charged formation energies have Kumagai and Oba's correction, with r²SCAN's static permittivity and its slope in the strain. Their dipoles take the band edge's own slope, in place of the program's estimated offset.", "known_error": "Against measurements, and as a share of their mean size, HSE06 missed the volumes of 12 dopants in Si, Ge, GaAs and diamond by 20% on average, the pressure shifts of 16 levels in Si, Ge, GaAs and InP by 19%, and the traceless dipoles of 6 defects in Si and diamond by 26%, with every clear sign right. Most of those levels' shifts are largely the band's own. No other host was checked, and so no oxide or nitride.", "definitions": "Strain and stress are positive in tension. The conventional cell's a lies along x and its b in the plane of x and y, and tensors are listed as xx, yy, zz, yz, xz and xy. The elastic dipole is minus the formation energy's slope in the strain, with the atoms' chemical potentials fixed. The relaxation volume is that energy's slope in the pressure, where 1 Å³ is 6.24 meV/GPa. It's the crystal's change of volume at a fixed number of sites. An atom's listed neighbours are only its nearest, and may leave out bonds that are over about a tenth longer. A charged defect's values depend on where its electrons go, and have the Fermi level tied to the valence band's top unless they name the conduction band. Where a strain splits either edge, dipoles and slopes take its mean, while the series takes the highest valence state and the lowest conduction one. Under biaxial strain the crystal is a film on the named plane with a free face, and under uniaxial stress a bar along the named direction with free sides, both by linear elasticity. Slopes are for the printed orientation under each equivalent plane or direction. The series takes at each sign the one that lowers the energy most, as if the defect could turn. Each charge is oriented and turned by itself, so the difference of two charges' printed slopes needn't be a level's.", "notes": ["At the charge +2: In the search this pair lay above its separated parts at every Fermi level, so it isn't bound, and would last only while they can't move."], "host_crystal": {"space_group": "F-43m", "a_b_c_Å": {"HSE06": [3.596, 3.596, 3.596], "DD-r²SCAN": [3.592, 3.592, 3.592], "r²SCAN": [3.61, 3.61, 3.61]}, "volume_per_atom_Å3": {"HSE06": 5.81, "DD-r²SCAN": 5.79, "r²SCAN": 5.88}, "bulk_modulus_GPa": {"HSE06": 404, "DD-r²SCAN": 411, "r²SCAN": 390}, "elastic_constants_in_HSE06_GPa": {"C11": 841, "C12": 186, "C44": 482}, "band_gap_eV": {"HSE06": 5.8, "DD-r²SCAN": 6.7, "r²SCAN": 5.0}, "gap_under_pressure_meV_per_GPa": {"HSE06": 3.3, "DD-r²SCAN": 3.8, "r²SCAN": 3.3, "G₀W₀": 5.0}, "dipole_to_add_per_unit_charge_for_the_conduction_band_in_HSE06_eV": [1.3, 1.3, 1.3, 0.0, 0.0, 0.0]}, "states": [{"charge": 2, "net_spin_μB": 0, "structure_in_HSE06": {"point_group_within_0.04_Å": "1", "in_words": "One H lies between the sites, with 1 N at 1.00 Å and 1 B at 1.41 Å. One O has 4 B at 1.62 to 1.66 Å, and lies on a site of N, which in the perfect crystal has 4 neighbours at a mean 1.56 Å. The host's other largest moves are B by 0.44 Å.", "nearest_atoms_Å": ["O -0.90 -0.31 0.61", "H 0.90 0.31 -0.61", "N 0.74 -0.41 -1.28", "B 2.08 0.83 -0.04", "B -0.04 -1.31 -0.33", "B -1.86 0.64 -0.33", "B 0.05 0.64 1.58", "B -1.86 -1.26 1.57"]}, "Bader_charges_and_volumes_in_HSE06": "H +0.28 e and 1.5 Å³; O -1.56 e and 9.2 Å³; the perfect host's B +2.24 e and 1.5 Å³; the perfect host's N -2.24 e and 10.1 Å³", "elastic_dipole_eV": {"HSE06": [14.7, 11.6, 11.6, 3.8, 7.1, 7.0], "DD-r²SCAN": [14.7, 11.6, 11.5, 4.0, 7.2, 7.1], "r²SCAN": [14.8, 12.0, 11.9, 4.2, 7.2, 7.2]}, "relaxation_volume_Å3": {"HSE06": 5.0, "DD-r²SCAN": 4.9, "r²SCAN": 5.3}, "relaxation_volume_with_the_Fermi_level_at_the_conduction_band_Å3": {"HSE06": 6.1, "DD-r²SCAN": 6.1, "r²SCAN": 6.4}, "slopes_of_the_formation_energy": {"meV_per_%_of_biaxial_strain": {"(0 0 1), (0 1 0)": {"HSE06": -211, "DD-r²SCAN": -213, "r²SCAN": -217}, "(1 0 0)": {"HSE06": -167, "DD-r²SCAN": -167, "r²SCAN": -176}}, "meV_per_%_of_strain_under_uniaxial_stress": {"[1 1 0]": {"HSE06": -176, "DD-r²SCAN": -178, "r²SCAN": -182}, "[1 -1 0], [1 0 -1]": {"HSE06": -37, "DD-r²SCAN": -36, "r²SCAN": -37}, "[0 1 1]": {"HSE06": -122, "DD-r²SCAN": -124, "r²SCAN": -131}, "[0 1 -1]": {"HSE06": -46, "DD-r²SCAN": -45, "r²SCAN": -46}, "[1 0 1]": {"HSE06": -177, "DD-r²SCAN": -179, "r²SCAN": -181}}}}, {"charge": 0, "net_spin_μB": 0, "structure_in_HSE06": {"point_group_within_0.04_Å": "3m", "in_words": "One H lies between the sites, with 1 B at 1.11 Å. One O has 3 B at 1.54 Å, and lies 0.17 Å from a site of N, which in the perfect crystal has 4 neighbours at a mean 1.56 Å. The host's other largest moves are B by 0.51 Å.", "nearest_atoms_Å": ["O 0.97 0.97 -0.97", "H -0.97 -0.97 0.97", "B -0.32 -0.32 0.32", "B -0.02 1.80 -1.80", "B 1.80 1.80 0.02", "B 1.80 -0.02 -1.80"]}, "Bader_charges_and_volumes_in_HSE06": "H -0.66 e and 2.6 Å³; O -1.60 e and 9.4 Å³", "elastic_dipole_eV": {"HSE06": [11.6, 11.6, 11.6, -3.5, -3.5, 3.5], "DD-r²SCAN": [11.7, 11.7, 11.7, -3.6, -3.6, 3.6], "r²SCAN": [11.5, 11.5, 11.5, -3.5, -3.5, 3.5]}, "relaxation_volume_Å3": {"HSE06": 4.6, "DD-r²SCAN": 4.6, "r²SCAN": 4.7}, "slopes_of_the_formation_energy": {"meV_per_%_of_biaxial_strain": {"(0 0 1), (0 1 0), (1 0 0)": {"HSE06": -181, "DD-r²SCAN": -184, "r²SCAN": -181}}, "meV_per_%_of_strain_under_uniaxial_stress": {"[1 1 0], [1 0 -1], [0 1 -1]": {"HSE06": -126, "DD-r²SCAN": -128, "r²SCAN": -125}, "[1 -1 0], [0 1 1], [1 0 1]": {"HSE06": -57, "DD-r²SCAN": -57, "r²SCAN": -57}}}}], "levels": [{"transition": "(+2/0)", "above_the_valence_band_eV": {"HSE06": 2.46, "DD-r²SCAN": 2.91, "r²SCAN": 1.92}, "growth_of_its_distance_from_the_valence_band_meV_per_GPa": {"HSE06": -1, "DD-r²SCAN": -1, "r²SCAN": -2}, "growth_of_its_distance_from_the_conduction_band_meV_per_GPa": {"HSE06": 5, "DD-r²SCAN": 5, "r²SCAN": 5}}], "agreement_of_the_methods": "Each of the defect's volumes and slopes has 3 methods. Of the 14 that aren't close to zero, they agree on every sign, and their range is a median 3% of the largest size.", "series_in_HSE06": {"hydrostatic_pressure": {"volume_change_%": [-1.5, 0.0, 1.5], "pressure_GPa": [6.24, 0.0, -5.89], "band_gap_eV": [5.824, 5.805, 5.784], "charge_+2": {"change_in_formation_energy_meV": [192, 0, -193], "the_same_at_the_conduction_band_meV": [231, 0, -234], "mean_distance_from_H_to_its_1_nearest_N_Å": [1.0, 0.997, 0.995], "mean_distance_from_O_to_its_4_nearest_B_Å": [1.635, 1.645, 1.656]}, "charge_0": {"change_in_formation_energy_meV": [175, 0, -173], "mean_distance_from_H_to_its_1_nearest_B_Å": [1.11, 1.112, 1.114], "mean_distance_from_O_to_its_3_nearest_B_Å": [1.53, 1.537, 1.544]}, "(+2/0)_above_the_valence_band_eV": [2.456, 2.464, 2.474]}, "biaxial_strain_on_(0 0 1)_unless_another_is_named": {"strain_%": [-2.0, -1.0, 0.0, 1.0, 2.0], "stress_GPa": [-20.32, -9.8, 0.0, 9.12, 17.6], "volume_change_per_unit_strain": 1.56, "band_gap_eV": [5.566, 5.687, 5.805, 5.522, 5.257], "rise_of_the_valence_top_beyond_its_mean_slope_meV": [110, 52, 0, 95, 186], "what_spin–orbit_coupling_would_add_to_that_rise_meV": [-1, -1, 0, -8, -7], "charge_+2": {"plane": ["(1 0 0)", "(1 0 0)", null, "(0 0 1)", "(0 0 1)"], "change_in_formation_energy_meV": [534, 268, 0, -31, -85], "the_same_at_the_conduction_band_meV": [57, 33, 0, -596, -1180], "mean_distance_from_H_to_its_1_nearest_N_Å": [1.005, 1.002, 0.997, 0.996, 0.994], "mean_distance_from_O_to_its_4_nearest_B_Å": [1.623, 1.634, 1.645, 1.657, 1.668]}, "charge_0": {"change_in_formation_energy_meV": [362, 181, 0, -181, -361], "mean_distance_from_H_to_its_1_nearest_B_Å": [1.108, 1.11, 1.112, 1.114, 1.116], "mean_distance_from_O_to_its_3_nearest_B_Å": [1.523, 1.53, 1.537, 1.544, 1.551]}, "(+2/0)_above_the_valence_band_eV": [2.378, 2.421, 2.464, 2.389, 2.326]}, "uniaxial_stress_along_[1 1 0]_unless_another_is_named": {"strain_%": [-1.0, 0.0, 1.0], "stress_GPa": [-9.84, 0.0, 9.25], "volume_change_per_unit_strain": 0.79, "band_gap_eV": [5.718, 5.805, 5.655], "rise_of_the_valence_top_beyond_its_mean_slope_meV": [53, 0, 47], "what_spin–orbit_coupling_would_add_to_that_rise_meV": [-7, 0, -7], "charge_+2": {"direction": ["[1 0 -1]", null, "[1 0 1]"], "change_in_formation_energy_meV": [142, 0, -92], "the_same_at_the_conduction_band_meV": [-31, 0, -391], "mean_distance_from_H_to_its_1_nearest_N_Å": [0.995, 0.997, 0.994], "mean_distance_from_O_to_its_4_nearest_B_Å": [1.64, 1.645, 1.65]}, "charge_0": {"direction": ["[1 -1 0]", null, "[1 1 0]"], "change_in_formation_energy_meV": [56, 0, -130], "mean_distance_from_H_to_its_1_nearest_B_Å": [1.111, 1.112, 1.113], "mean_distance_from_O_to_its_3_nearest_B_Å": [1.531, 1.537, 1.538]}, "(+2/0)_above_the_valence_band_eV": [2.421, 2.464, 2.446]}}, "run_times": ["HSE06 relaxation and search for lower states of the perfect supercell, in the DFT code (256 atoms): 29 s on one H200.", "HSE06 relaxation and search for lower states, in the DFT code, 2 runs (257 atoms): 32 to 41 s each on one H200.", "HSE06 relaxations and searches for lower states under strain of the perfect supercell, in the DFT code, 2 runs (256 atoms): 44 to 54 s each on one H100.", "HSE06 relaxations and searches for lower states under strain of the perfect supercell, in the DFT code, 5 runs (256 atoms): 42 to 103 s each on one H200.", "HSE06 relaxations and searches for lower states under strain, in the DFT code, 2 runs (257 atoms): 202 s each on one H200.", "DD-r²SCAN relaxation and search for lower states of the perfect supercell, in the DFT code (256 atoms): 29 s on one H200.", "DD-r²SCAN relaxation and search for lower states, in the DFT code, 2 runs (257 atoms): 33 to 49 s each on one H200.", "r²SCAN relaxation and search for lower states of the perfect supercell, in the DFT code (256 atoms): 100 s on 8 vCPUs (AMD EPYC).", "r²SCAN relaxation and search for lower states, in the DFT code, 2 runs (257 atoms): 134 to 202 s each on 8 vCPUs (AMD EPYC, Intel Xeon)."]}